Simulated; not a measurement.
{"property": "nucleation of a metal on a surface: a small cluster, flat against heaped", "metal": "Ti", "atoms": 6, "substrate": "Al(111)", "series": ["Ti clusters on Al(111), by the number of atoms", "Clusters of 6 atoms on Al(111), by the metal", "Clusters of 6 Ti atoms, by the substrate"], "slab": "The slab was cut from the bulk crystal, and its lowest 32 atoms are held. Its cell has 64 atoms.", "method": "Plane-wave PAW DFT, with a dipole correction, a 3×3 k-mesh and 0.15 eV of Gaussian smearing, from which the energies are extrapolated to none. r²SCAN+rVV10 (cutoff 450 eV) chose the structures. RPBE (420 eV) and PBEsol (420 eV) relaxed those again wherever they give a value, with no wider search. Each of these has its own lattice constant. In the DFT code each final energy had a search for lower electronic states with collinear spins, which doesn't try every magnetic order. There is no spin–orbit, zero-point or thermal term, and no vibrations were calculated. The free atom is in each method's lowest state, which needn't be the real atom's.", "search": "The learned potentials PET-MAD-S v1.6.0 and PET-OMat-S v1.0.0 (with D3) relaxed 220 random, grown and altered starts, and any that split or came within 4.3 Å of its periodic image was dropped. r²SCAN+rVV10 at 450 eV on a 2×2 k-mesh shifted off Γ began to relax 17 of their low structures, and went on with 8, of which 5 had the full settings. A potential also chose some of the relaxations' steps, but every structure here ends on DFT's own forces (at most 0.06 eV/Å, or 0.08 in the other relaxed methods).", "definitions": "A cluster is heaped if an atom sits on top of others, or stands over 1.2 Å above one and clearly further from the slab, so an upright one counts. Any other is called flat, and can be tilted, puckered or even three-dimensional. Either may be a saddle. One under which a bond of the slab has parted counts apart, as reacted. Reactions, alloying and defects weren't searched for. But for their difference, the energies are of the lower of flat and heaped, and a positive binding is a gain.", "known_errors": "This method missed our own marks against measurements. In r²SCAN+rVV10, dimers' binding on metals had a median error of 47% (0.09 eV; always guessing the measured median gives 34%), too strong in 6 of 14, with the right sign in 10 of 11 changes over 0.1 eV. Lone atoms' binding, nearly all on metals, had a median error of 26% (0.53 eV; always guessing the measured median gives 15%), too strong in 21 of 26, with the right sign in 48 of 62 changes over 0.1 eV. Whether the flat cluster of six is the lower gave the observed wetting in 50 of 59 pairs, and wrongly said 'wets' in 9 and 'does not wet' in 0, while guessing that metals alone are wetted gets 50. No nitride, silica or passivated face was among these. A search of twice the effort from another seed, on 25 random pairs of this sort, ended over 0.1 eV lower for 8 of 129 structures and as much higher for 1 (by at most 1.2 eV, or 11% of that one's binding against free atoms). It found 6 forms that the first hadn't, and missed 3. With a denser mesh (and a metal one layer thicker) or a wider sheet, the binding per atom of 12 clusters of four against free atoms moved by at most 0.09 eV (2%). Heaped less flat moved by at most 0.11 eV (10% of its mean size), but for one case whose new search missed the lowest heap, by 2.0 eV.", "doubts": ["Some of these results are doubtful; see the notes after them."], "energies_eV": {"heaped less flat, for the whole cluster (positive if flat is lower)": {"r²SCAN+rVV10": 0.32, "RPBE": 0.39, "PBEsol": 0.54}, "binding per atom, against lone adatoms": {"r²SCAN+rVV10": 0.96, "RPBE": 1.03, "PBEsol": 1.19}, "binding of the last atom, against a lone adatom": {"r²SCAN+rVV10": 1.2, "RPBE": 1.23, "PBEsol": 1.44}, "energy per atom over the bulk metal": {"r²SCAN+rVV10": 0.96, "RPBE": 0.82, "PBEsol": 0.93}, "binding per atom, against free atoms": {"r²SCAN+rVV10": 3.91, "RPBE": 3.99, "PBEsol": 4.9}, "binding against two clusters, of 4 and 2 atoms": {"r²SCAN+rVV10": 1.42, "PBEsol": 1.45}, "binding against two clusters, of 3 and 3 atoms": {"r²SCAN+rVV10": 0.71, "RPBE": 0.76, "PBEsol": 0.93}}, "agreement_on_the_sign": {"heaped less flat, for the whole cluster (positive if flat is lower)": "all 3 methods agree", "binding per atom, against lone adatoms": "all 3 methods agree"}, "reacted_over_the_lowest_intact_in_r²SCAN+rVV10_eV": -3.13, "structures_in_r²SCAN+rVV10": {"surface_cell_ang": [[11.28, 0.0], [5.64, 9.77]], "flat": {"shape": "planar", "raised_atoms": 0, "distances_between_neighbours_ang": [2.59, 2.62, 2.64, 2.66, 2.7, 2.75, 2.76, 2.97, 3.24], "each_atom's_nearest_in_the_slab_ang": ["Al 2.60, Al 2.75, Al 2.89", "Al 2.60, Al 2.73, Al 2.86", "Al 2.59, Al 2.75, Al 2.95, Al 2.96", "Al 2.60, Al 2.73, Al 2.83, Al 2.95", "Al 2.63, Al 2.70, Al 2.82, Al 2.90", "Al 2.65, Al 2.66, Al 2.82, Al 2.88"], "heights_over_the_clean_slab's_highest_atom_but_H_ang": [2.1, 2.01, 1.97, 1.9, 2.11, 2.03], "largest_move_of_a_slab_atom_but_H_ang": 0.64, "atoms'_Hirshfeld_moments_muB": [0.2, 1.1, 0.5, 0.9, 1.3, 1.2], "moment_of_the_cell_muB": 5.5, "work_function_eV": 3.53, "binding_within_the_cluster_lifted_off_and_frozen_eV": 9.64, "binding_of_that_frozen_cluster_to_the_slab_eV": 13.83, "distance_to_its_periodic_image_ang": 4.9, "atoms_from_its_middle_ang": ["Ti -1.46 0.45 0.08", "Ti -1.01 -2.27 -0.01", "Ti 1.19 -0.28 -0.05", "Ti 1.19 2.30 -0.12", "Ti 3.53 1.07 0.09", "Ti -3.44 -1.26 0.01"], "nearest_slab_atoms_ang": ["Al 0.78 -1.70 -2.18", "Al -0.34 1.09 -2.17", "Al 0.92 3.75 -2.27", "Al -1.97 -1.25 -2.21", "Al 2.29 0.97 -2.23", "Al -4.93 -1.43 -2.17", "Al 5.11 1.01 -2.10", "Al -0.55 -4.10 -2.00", "Al -3.43 1.01 -1.76", "Al 3.57 3.39 -1.50", "Al -3.24 -3.67 -1.44", "Al 3.54 -1.38 -1.46", "Al -1.84 3.33 -1.62"]}, "heaped": {"shape": "three-dimensional", "raised_atoms": 1, "distances_between_neighbours_ang": [2.46, 2.57, 2.59, 2.65, 2.66, 2.66, 2.69, 2.93, 2.93, 3.01, 3.27, 3.48], "each_atom's_nearest_in_the_slab_ang": ["Al 2.61, Al 2.69, Al 2.92", "Al 2.62, Al 2.74, Al 2.86", "Al 2.57, Al 2.65, Al 2.82", "Al 2.71, Al 2.71, Al 2.92, Al 2.98", "Al 2.71, Al 2.72, Al 2.84", "Al 4.32"], "heights_over_the_clean_slab's_highest_atom_but_H_ang": [2.06, 2.0, 1.9, 2.11, 2.13, 3.92], "largest_move_of_a_slab_atom_but_H_ang": 0.52, "atoms'_Hirshfeld_moments_muB": [0.9, 1.0, 0.7, 1.3, 1.3, 1.9], "moment_of_the_cell_muB": 7.4, "work_function_eV": 3.34, "binding_within_the_cluster_lifted_off_and_frozen_eV": 11.78, "binding_of_that_frozen_cluster_to_the_slab_eV": 11.37, "distance_to_its_periodic_image_ang": 6.4, "atoms_from_its_middle_ang": ["Ti 1.01 1.73 -0.29", "Ti -1.82 0.94 -0.35", "Ti 0.37 -1.13 -0.45", "Ti 2.82 -0.10 -0.24", "Ti -2.23 -1.61 -0.22", "Ti -0.15 0.17 1.56"], "nearest_slab_atoms_ang": ["Al 1.41 -0.08 -2.56", "Al -0.35 2.17 -2.47", "Al -1.41 -0.46 -2.53", "Al -0.28 -2.93 -2.27", "Al 2.91 2.11 -2.15", "Al 4.36 -0.32 -2.46", "Al -3.06 -2.93 -2.45", "Al -3.03 2.23 -2.43", "Al -4.13 -0.30 -1.88", "Al 2.56 -2.55 -1.91", "Al 1.25 4.39 -2.16"]}, "reacted": {"shape": "three-dimensional", "distances_between_neighbours_ang": [2.47, 2.58, 2.59, 2.83, 2.84, 2.89, 3.01, 3.04, 3.07, 3.09, 3.18], "each_atom's_nearest_in_the_slab_ang": ["Al 2.75, Al 2.77, Al 2.81, Al 2.83, Al 2.86, Al 2.87", "Al 2.68, Al 2.68, Al 2.72, Al 2.72, Al 2.90", "Al 2.94", "Al 2.59, Al 2.69, Al 2.76", "Al 2.57, Al 2.72, Al 2.76", "Al 2.73, Al 2.74, Al 2.77, Al 2.79, Al 2.80, Al 2.81"], "heights_over_the_clean_slab's_highest_atom_but_H_ang": [0.0, 2.09, 2.25, 2.02, 2.0, -0.03], "slab_bonds_parted": {"Al–Al": 23}, "largest_move_of_a_slab_atom_but_H_ang": 2.76, "atoms'_Hirshfeld_moments_muB": [0.0, 0.7, 2.0, 1.4, 1.5, 0.2], "moment_of_the_cell_muB": 5.9, "work_function_eV": 3.77, "distance_to_its_periodic_image_ang": 6.9, "atoms_from_its_middle_ang": ["Ti 0.26 -0.05 -1.39", "Ti 0.22 2.11 0.70", "Ti 0.23 -1.07 0.86", "Ti 2.43 0.78 0.63", "Ti -1.95 0.72 0.61", "Ti -1.19 -2.50 -1.42"], "nearest_slab_atoms_ang": ["Al -2.65 -0.21 -1.68", "Al 3.12 -0.23 -1.65", "Al -1.22 2.28 -1.55", "Al 1.68 2.30 -1.54", "Al 2.58 3.47 0.70", "Al -2.16 3.43 0.71", "Al -2.54 -4.88 -1.41", "Al 1.58 -2.53 -1.30", "Al -1.14 -0.95 -3.74", "Al -2.57 -3.35 -3.71", "Al 0.22 -3.40 -3.68", "Al 0.23 1.49 -3.76", "Al -4.03 -2.58 -1.38", "Al 0.20 -4.98 -1.37", "Al 1.62 -0.95 -3.73", "Al 0.19 4.61 -0.78", "Al 4.45 2.28 -1.08", "Al -4.00 2.28 -1.06"]}}, "lone_adatom": {"binding_against_the_free_atom_eV": {"r²SCAN+rVV10": 2.95, "RPBE": 2.97, "PBEsol": 3.71}, "in_r²SCAN+rVV10": {"each_atom's_nearest_in_the_slab_ang": ["Al 2.59, Al 2.59, Al 2.79"], "heights_over_the_clean_slab's_highest_atom_but_H_ang": [1.94], "largest_move_of_a_slab_atom_but_H_ang": 0.24, "atoms'_Hirshfeld_moments_muB": [2.0], "moment_of_the_cell_muB": 1.9, "work_function_eV": 3.5}}, "free_atom's_unpaired_electrons": {"r²SCAN+rVV10": 4.0, "RPBE": 3.7, "PBEsol": 4.0}, "bulk_metal_cohesive_energy_eV": {"r²SCAN+rVV10": 4.87, "RPBE": 4.81, "PBEsol": 5.82}, "clean_slab_in_r²SCAN+rVV10": {"work_function_eV": 4.14}, "other_runs": "Those of the lone adatom, the clean slab and the other references are in this pair's record of two atoms, and each smaller cluster's in its own.", "notes_on_the_results": {"doubts": ["With 5 and 6 Ti a learned potential gave a lower structure that came too near its periodic image, such as an endless chain, so a larger cell may hold a lower and longer shape.", "With 5 and 6 Ti a reacted structure lies lower in r²SCAN+rVV10, so the intact ones that the energies use are only metastable.", "The program questioned the state or energy of the flat cluster of 5 in r²SCAN+rVV10 (unconfirmed_state) and the flat cluster in r²SCAN+rVV10 (reoriented_spins)."]}, "run_times": ["search for a cluster's structures on the learned potential PET-MAD-S v1.6.0 (70 atoms): 635 s on 8 vCPUs (AMD EPYC).", "search for a cluster's structures on the learned potential PET-OMat-S v1.0.0 (70 atoms): 446 s on 8 vCPUs (AMD EPYC).", "r²SCAN+rVV10 points of a first look at a cluster (first steps chosen on PET-MAD-S v1.6.0, corrected to them), in the DFT code, 11 runs (70 atoms): 143 to 389 s each on 8 vCPUs (AMD EPYC, AMD EPYC 9755, Intel Xeon).", "r²SCAN+rVV10 points of a first look at a cluster (first steps chosen on PET-OMat-S v1.0.0, corrected to them), in the DFT code, 6 runs (70 atoms): 110 to 291 s each on 8 vCPUs (AMD EPYC, AMD EPYC 9755, Intel Xeon).", "r²SCAN+rVV10 points that relax a cluster (first steps chosen on PET-MAD-S v1.6.0, corrected to them), in the DFT code, 3 runs (70 atoms): 349 to 1,038 s each on 8 vCPUs (AMD EPYC 9755, Intel Xeon).", "r²SCAN+rVV10 points that relax a cluster (first steps chosen on PET-OMat-S v1.0.0, corrected to them), in the DFT code (70 atoms): 203 s on 8 vCPUs (Intel Xeon).", "r²SCAN+rVV10 points that relax a cluster, with the search for lower states (first steps chosen on PET-OMat-S v1.0.0, corrected to them), in the DFT code, 3 runs (70 atoms): 709 to 1,721 s each on 16 vCPUs (AMD EPYC, Intel Xeon).", "r²SCAN+rVV10 points that relax a cluster, with the search for lower states (first steps chosen on PET-MAD-S v1.6.0, corrected to them), in the DFT code, 2 runs (70 atoms): 742 to 1,893 s each on 16 vCPUs (Intel Xeon).", "RPBE points that relax a cluster, with the search for lower states (first steps chosen on PET-OMat-S v1.0.0, corrected to them), in the DFT code (70 atoms): 281 s on 16 vCPUs (AMD EPYC).", "PBEsol points that relax a cluster, with the search for lower states (first steps chosen on PET-OMat-S v1.0.0, corrected to them), in the DFT code (70 atoms): 680 s on 16 vCPUs (Intel Xeon).", "r²SCAN+rVV10 single points of a cluster lifted off its slab, with the search for lower states, in the DFT code, 2 runs (6 atoms): 796 to 1,499 s each on 8 vCPUs (Intel Xeon).", "RPBE points that relax a cluster, with the search for lower states (first steps chosen on PET-MAD-S v1.6.0, corrected to them), in the DFT code (70 atoms): 1,419 s on 16 vCPUs (Intel Xeon).", "PBEsol points that relax a cluster, with the search for lower states (first steps chosen on PET-MAD-S v1.6.0, corrected to them), in the DFT code (70 atoms): 741 s on 16 vCPUs (Intel Xeon)."]}